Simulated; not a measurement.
{"property": "local vibrational modes of a defect", "host": "zinc-blende InP", "formula": "InP", "defect": "P on a site of In paired with P on a site of In", "symbol": "P_In–P_In", "charge": "0", "space_group_of_the_host": "F-43m", "series": ["Local modes of P on a site of In paired with another defect, in zinc-blende InP", "Local modes of P_In–P_In in zinc-blende InP, by charge", "Local modes of P_In–P_In(0) across hosts"], "method": "Every value is calculated by DFT, and not measured, in the plane-wave PAW program VASP 6.6.1, and is in the meta-GGA r²SCAN unless it's under another method's name. The cell has 64 sites, on the lattice of r²SCAN in our DFT code, with a shifted 2×2×2 k-mesh, a cutoff of 500 eV and the PAW files In_d and P_GW. Each run began with a rough one in PBEsol. The form and spin that it starts from were the lowest at this charge in HSE06, in a search of many sites, shapes and spins in our DFT code, on an earlier build, in which this charge is stable for some Fermi levels. That leaves out states whose carrier spreads into the host's bands. Such a search misses a lower form in about 4% of cases. r²SCAN relaxed that start, and moved each light atom (P#1 and P#2) by ±0.02 Å along three axes. The other force constants began as the perfect supercell's in r²SCAN, with guessed springs for new bonds. Those that a local mode needs were then calculated, by further moves along it, until at least 95% of it lay along calculated moves. That analysis is by our own code. To compare methods, r²SCAN, the screened hybrid HSE06 and the GGAs PBEsol and RPBE were each set to relax the defect in a cell of 64 sites with one k-point, and to move it there along the highest of those modes, up to three (only the highest of a degenerate set), allowing for a small change in their shape. All keep that one lattice. Each method's own would change its values. There is no dispersion term, spin–orbit coupling, temperature or zero-point expansion of the lattice.", "lab_check": "For modes of heavier atoms, r²SCAN passed a check against 45 measured lines in semiconductors, with none in an oxide. It found no mode for one. Its harmonic values of the rest were 2.0% off on average and 9% at worst, and its changes between defects in one host were 8% off, with the right sign in 269 of the 270 that were over 3%. HSE06 was about 2% off, and PBEsol and RPBE 3 to 4% too low. Over both H and heavier atoms, 45 isotope shifts were 4.6% off. Most of the measured lines were read in abstracts, reviews and tables, and no mode in a gap of the host's bands was among them.", "known_error": "No larger cell was tried in this host. In silicon, a cell of this size with this k-mesh mostly gave wavenumbers up to 3% lower than one of 216 sites, and another structure for H beside Pt or Ag. Harder PAW files at 950 eV changed 115 defects' modes by 0.5% on average and 7% at most. Moving every atom changed three defects' by at most 0.2%. A mode near a band's edge can count as local in one cell and not in another, and one can be missed if it's weakly localised, above all in a gap, or if it lies mostly on a displaced neighbour. Under 1,000 cm⁻¹ HSE06's values, which come from its forces, are now and then rough. ", "definitions": "A local mode here lies outside the perfect crystal's phonon bands (over 1% above their top, or in a gap and 2.5% clear of them), and has at least 30% of its kinetic energy on the light atoms and their neighbours. The defect's other atoms may have modes of their own, which are given apart, and only where they were calculated and lie over 2% above the bands. The point group is that of the atoms within about 3 Å of the defect, to 0.05 Å. Modes that it makes degenerate are given as one, at their mean, since the cell's shape and its k-points can split them, and can lower the point group too. Wavenumbers are harmonic unless they're called anharmonic, and are for each element's commonest isotope. Whether a mode shows in infrared absorption or Raman scattering isn't calculated. A light atom's force constants and own wavenumbers are with every other atom held, along its three principal axes, and aren't lines of a spectrum. Its quartiles are those of the wavenumbers among which its kinetic energy along that axis is shared once all atoms move. Inside the host's bands these are rough, since they rest mostly on the perfect crystal's force constants, and are no sharp lines. A small v is a vacancy.", "notes": ["It may have further local modes, whose calculation didn't settle."], "structure_in_r²SCAN": {"shape": "One P lies between the sites, with 3 P at 2.19 to 2.29 Å. One P lies on a 4-fold site of In, with 4 P at 2.27 to 2.88 Å. A 4-fold site of In is empty, 1.40 Å from the P and 4.36 Å from the P. Those two atoms are 4.79 Å apart.", "point_group": "C1", "atoms_Å": {"P#1": "0.000 0.000 0.000", "P#2": "-0.810 2.448 4.042", "P#3": "0.295 0.661 2.071", "P#4": "0.620 -2.045 -0.603", "P#5": "0.394 3.843 5.367", "P#6": "-2.226 1.129 5.253", "P#7": "-2.156 3.715 2.692", "P#8": "-2.114 0.723 -0.509", "In#9": "2.170 -0.591 -2.100", "In#10": "2.018 2.246 0.958", "In#11": "1.956 -0.620 3.661", "In#12": "-0.798 5.261 0.987", "P#13": "-2.160 -1.926 2.234"}, "largest_force_left_eV/Å": 0.01}, "electrons_in_r²SCAN": {"net_spin_μB": 0, "least_gap_within_one_spin_at_the_k_point_eV": 0.92, "energies_of_other_net_spins_above_it_unrelaxed_with_64_sites_and_one_k_point_eV": {"2 μB": 1.25}}, "top_of_the_host's_phonon_bands_in_r²SCAN": "341 cm⁻¹, from the force constants of a perfect cell of 216 sites. Those lack the long-range field of the longest longitudinal optical waves, which may lie higher, or in a gap. Without that field a gap among the optical bands can also close, and a mode in it then isn't listed.", "local_modes": [{"r²SCAN_wavenumber_cm⁻¹": 436, "degeneracy": 1, "lies": "28% above the host's phonon bands", "shares_of_its_kinetic_energy": {"P#1": 0.55, "P#4": 0.26, "P#3": 0.16}, "moves_for_a_longest_of_1": {"P#1": "-0.19 0.74 0.64", "P#3": "-0.09 -0.06 -0.53", "P#4": "0.05 -0.67 -0.12", "P#8": "0.11 -0.08 -0.05"}, "changes_of_bonds_with_those_moves": {"P#1–P#3": -1.33, "P#1–P#4": 1.58, "P#1–P#8": -0.39}, "direction_of_P#1's_move": "12° from a ⟨110⟩ direction", "by_method_with_64_sites_and_one_k_point_cm⁻¹": {"r²SCAN": 434, "HSE06": 451, "PBEsol": 416, "RPBE": 426}, "methods'_range_as_%_of_their_mean": 8.0}, {"r²SCAN_wavenumber_cm⁻¹": 399, "degeneracy": 1, "lies": "17% above the host's phonon bands", "shares_of_its_kinetic_energy": {"P#1": 0.43, "P#3": 0.32, "P#4": 0.15, "P#8": 0.06}, "moves_for_a_longest_of_1": {"P#1": "-0.60 0.45 -0.66", "P#2": "-0.05 0.05 -0.03", "P#3": "0.28 -0.12 0.81", "P#4": "0.21 -0.55 0.09", "P#5": "0.02 -0.05 -0.01", "P#8": "0.36 -0.09 0.01"}, "changes_of_bonds_with_those_moves": {"P#1–P#3": 1.33, "P#1–P#4": 0.94, "P#1–P#8": -1.21}, "direction_of_P#1's_move": "9° from a ⟨111⟩ direction", "by_method_with_64_sites_and_one_k_point_cm⁻¹": {"r²SCAN": 400, "HSE06": 413, "PBEsol": 377, "RPBE": 385}, "methods'_range_as_%_of_their_mean": 9.0}, {"r²SCAN_wavenumber_cm⁻¹": 378, "degeneracy": 1, "lies": "11% above the host's phonon bands", "shares_of_its_kinetic_energy": {"P#2": 0.45, "P#5": 0.33, "P#7": 0.09, "P#6": 0.07}, "moves_for_a_longest_of_1": {"P#2": "-0.77 -0.41 -0.48", "P#5": "0.01 0.62 0.60", "P#6": "0.39 0.10 -0.04", "P#7": "0.42 -0.06 0.15"}, "changes_of_bonds_with_those_moves": {"P#2–P#5": 1.68, "P#2–P#6": -0.79, "P#2–P#7": -0.88}, "direction_of_P#2's_move": "16° from a ⟨111⟩ direction", "by_method_with_64_sites_and_one_k_point_cm⁻¹": {"r²SCAN": 373, "HSE06": 393, "PBEsol": 357, "RPBE": 368}, "methods'_range_as_%_of_their_mean": 9.7}, {"r²SCAN_wavenumber_cm⁻¹": 370, "degeneracy": 1, "lies": "8% above the host's phonon bands", "shares_of_its_kinetic_energy": {"P#2": 0.45, "P#6": 0.26, "P#7": 0.19, "P#5": 0.05}, "moves_for_a_longest_of_1": {"P#2": "0.09 0.67 -0.74", "P#5": "-0.02 -0.21 0.25", "P#6": "-0.46 -0.09 0.59", "P#7": "0.30 -0.53 0.21"}, "changes_of_bonds_with_those_moves": {"P#2–P#6": 1.49, "P#2–P#7": -1.35}, "direction_of_P#2's_move": "6° from a ⟨110⟩ direction"}, {"r²SCAN_wavenumber_cm⁻¹": 357, "degeneracy": 1, "lies": "5% above the host's phonon bands, but so near them that the longest longitudinal optical waves, which the cell lacks, may reach it", "shares_of_its_kinetic_energy": {"P#2": 0.23, "P#7": 0.22, "P#6": 0.18, "P#5": 0.18}, "moves_for_a_longest_of_1": {"P#1": "0.13 0.03 -0.05", "P#2": "0.74 -0.58 -0.34", "P#3": "0.07 0.06 0.21", "P#4": "-0.09 -0.18 -0.07", "P#5": "-0.53 0.56 0.44", "P#6": "-0.61 0.40 0.50", "P#7": "-0.70 0.64 0.26", "P#8": "-0.22 -0.06 -0.09", "P#13": "-0.07 -0.01 -0.05"}, "changes_of_bonds_with_those_moves": {"P#1–P#3": 0.24, "P#1–P#4": 0.14, "P#1–P#8": 0.3, "P#2–P#5": 0.48, "P#2–P#6": 0.72, "P#2–P#7": 1.16}, "direction_of_P#2's_move": "17° from a ⟨111⟩ direction"}, {"r²SCAN_wavenumber_cm⁻¹": 276, "degeneracy": 1, "lies": "in the gap between the host's phonon bands, from 179 to 295 cm⁻¹", "motion": "It's mostly a motion of other atoms, with under a tenth of its kinetic energy on P#1 and P#2.", "shares_of_its_kinetic_energy": {"P#8": 0.44, "P#5": 0.09, "P#4": 0.08, "P#3": 0.04, "P#7": 0.04, "P#1": 0.03}, "moves_for_a_longest_of_1": {"P#1": "0.16 -0.19 0.09", "P#3": "0.20 0.23 0.03", "P#4": "0.08 -0.29 0.31", "P#5": "0.11 0.36 -0.23", "P#6": "-0.12 -0.11 -0.11", "P#7": "-0.14 -0.27 0.01", "P#8": "0.10 0.68 -0.73", "In#10": "-0.03 -0.04 0.03"}, "changes_of_bonds_with_those_moves": {"P#1–P#8": 0.51, "P#2–P#5": 0.12}}, {"r²SCAN_wavenumber_cm⁻¹": 275, "degeneracy": 1, "lies": "in the gap between the host's phonon bands, from 179 to 295 cm⁻¹", "motion": "It's mostly a motion of other atoms, with under a tenth of its kinetic energy on P#1 and P#2.", "shares_of_its_kinetic_energy": {"P#5": 0.43, "P#6": 0.15, "P#7": 0.08, "P#8": 0.07}, "moves_for_a_longest_of_1": {"P#1": "-0.06 0.03 -0.07", "P#2": "0.00 0.02 -0.06", "P#3": "-0.07 -0.17 -0.02", "P#4": "-0.18 0.04 0.00", "P#5": "0.60 0.76 -0.24", "P#6": "-0.42 -0.41 -0.11", "P#7": "-0.29 -0.26 -0.19", "P#8": "0.02 -0.29 0.29", "P#13": "0.02 0.03 -0.04"}, "changes_of_bonds_with_those_moves": {"P#1–P#8": -0.25, "P#2–P#5": 0.67, "P#2–P#6": 0.48}}, {"r²SCAN_wavenumber_cm⁻¹": 268, "degeneracy": 1, "lies": "in the gap between the host's phonon bands, from 179 to 295 cm⁻¹", "motion": "It's mostly a motion of other atoms, with under a tenth of its kinetic energy on P#1 and P#2.", "shares_of_its_kinetic_energy": {"P#4": 0.61, "P#3": 0.11, "In#9": 0.07, "P#8": 0.03, "P#1": 0.02}, "moves_for_a_longest_of_1": {"P#1": "-0.11 0.13 0.08", "P#3": "0.36 0.21 0.06", "P#4": "0.53 0.27 -0.80", "P#5": "-0.04 0.10 0.00", "P#6": "-0.07 -0.03 -0.07", "P#7": "-0.03 -0.15 -0.10", "P#8": "-0.08 0.17 -0.10", "In#9": "-0.10 -0.10 0.11", "In#10": "-0.06 -0.04 0.04"}, "changes_of_bonds_with_those_moves": {"P#1–P#4": 0.29}}, {"r²SCAN_wavenumber_cm⁻¹": 265, "degeneracy": 1, "lies": "in the gap between the host's phonon bands, from 179 to 295 cm⁻¹", "motion": "It's mostly a motion of other atoms, with under a tenth of its kinetic energy on P#1 and P#2.", "shares_of_its_kinetic_energy": {"P#3": 0.57, "P#8": 0.09, "In#10": 0.07, "P#4": 0.06, "P#1": 0.04}, "moves_for_a_longest_of_1": {"P#1": "-0.17 -0.17 -0.13", "P#2": "0.02 -0.03 -0.04", "P#3": "0.37 0.89 -0.27", "P#4": "0.05 -0.17 0.27", "P#6": "0.13 -0.05 0.07", "P#7": "-0.11 -0.10 0.00", "P#8": "-0.05 -0.32 0.24", "In#10": "-0.12 -0.11 0.09", "In#11": "0.02 -0.05 0.01"}, "changes_of_bonds_with_those_moves": {"P#1–P#3": 0.26, "P#1–P#8": -0.24}}, {"r²SCAN_wavenumber_cm⁻¹": 260, "degeneracy": 1, "lies": "in the gap between the host's phonon bands, from 179 to 295 cm⁻¹", "motion": "It's mostly a motion of other atoms, with under a tenth of its kinetic energy on P#1 and P#2.", "shares_of_its_kinetic_energy": {"P#6": 0.42, "P#7": 0.17, "P#5": 0.12, "P#13": 0.1}, "moves_for_a_longest_of_1": {"P#1": "-0.06 -0.08 0.00", "P#2": "0.08 0.04 0.00", "P#3": "0.13 0.13 -0.06", "P#4": "-0.05 -0.07 0.04", "P#5": "0.11 -0.21 0.48", "P#6": "-0.67 -0.20 -0.72", "P#7": "0.45 0.45 0.03", "In#12": "-0.05 -0.03 0.03", "P#13": "0.28 0.28 -0.30"}, "changes_of_bonds_with_those_moves": {"P#2–P#5": 0.14, "P#2–P#6": 0.23}}, {"r²SCAN_wavenumber_cm⁻¹": 232, "degeneracy": 1, "lies": "in the gap between the host's phonon bands, from 179 to 295 cm⁻¹", "shares_of_its_kinetic_energy": {"P#3": 0.47, "P#1": 0.22, "In#11": 0.08, "P#8": 0.06, "P#4": 0.05}, "moves_for_a_longest_of_1": {"P#1": "0.35 0.23 -0.54", "P#2": "-0.08 0.10 0.09", "P#3": "-0.87 0.48 -0.13", "P#4": "0.25 -0.09 -0.20", "P#5": "0.05 0.07 0.03", "P#6": "-0.06 0.01 0.03", "P#7": "-0.01 0.08 0.05", "P#8": "0.25 -0.13 -0.21", "In#9": "-0.06 -0.02 0.08", "In#10": "0.07 0.00 -0.05", "In#11": "0.13 -0.13 0.10", "P#13": "0.04 0.05 -0.03"}, "changes_of_bonds_with_those_moves": {"P#1–P#3": 0.3, "P#1–P#4": 0.17}, "direction_of_P#1's_move": "19° from a ⟨111⟩ direction"}, {"r²SCAN_wavenumber_cm⁻¹": 213, "degeneracy": 1, "lies": "in the gap between the host's phonon bands, from 179 to 295 cm⁻¹", "motion": "It's shared by P#1 and P#2.", "shares_of_its_kinetic_energy": {"P#1": 0.49, "P#2": 0.1, "P#4": 0.08, "In#10": 0.05, "P#3": 0.04, "P#8": 0.04}, "moves_for_a_longest_of_1": {"P#1": "0.70 0.67 -0.25", "P#2": "0.24 -0.22 -0.31", "P#3": "0.28 -0.04 -0.04", "P#4": "-0.16 0.32 0.20", "P#5": "-0.01 -0.09 -0.12", "P#6": "0.11 -0.01 -0.15", "P#7": "0.08 -0.10 -0.09", "P#8": "0.26 0.02 0.11", "In#10": "-0.12 -0.12 0.03", "In#11": "-0.07 0.04 -0.03"}, "changes_of_bonds_with_those_moves": {"P#1–P#8": 0.12}, "direction_of_P#1's_move": "15° from a ⟨110⟩ direction"}, {"r²SCAN_wavenumber_cm⁻¹": 204, "degeneracy": 1, "lies": "in the gap between the host's phonon bands, from 179 to 295 cm⁻¹", "shares_of_its_kinetic_energy": {"P#2": 0.36, "P#3": 0.13, "P#1": 0.08, "P#5": 0.07, "P#6": 0.06, "P#7": 0.05, "In#10": 0.03}, "moves_for_a_longest_of_1": {"P#1": "-0.21 -0.28 0.30", "P#2": "0.28 -0.53 -0.80", "P#3": "-0.45 0.21 0.34", "P#4": "0.10 -0.09 -0.10", "P#5": "-0.19 -0.24 -0.34", "P#6": "0.03 -0.15 -0.37", "P#7": "0.03 -0.13 -0.34", "P#8": "0.08 -0.06 -0.02", "In#10": "0.13 0.06 -0.03", "In#11": "0.06 -0.05 -0.03", "In#12": "-0.02 -0.02 0.05", "P#13": "-0.04 -0.05 0.00"}, "changes_of_bonds_with_those_moves": {"P#1–P#3": 0.15, "P#1–P#8": -0.13, "P#2–P#5": 0.2, "P#2–P#6": 0.16, "P#2–P#7": 0.1}, "direction_of_P#2's_move": "20° from a ⟨110⟩ direction"}, {"r²SCAN_wavenumber_cm⁻¹": 189, "degeneracy": 1, "lies": "in the gap between the host's phonon bands, from 179 to 295 cm⁻¹", "shares_of_its_kinetic_energy": {"P#1": 0.13, "P#2": 0.12, "P#8": 0.08, "P#4": 0.08, "P#7": 0.06, "P#5": 0.04, "P#6": 0.03}, "moves_for_a_longest_of_1": {"P#1": "0.57 -0.73 0.38", "P#2": "0.93 -0.11 0.24", "P#3": "0.07 -0.17 0.26", "P#4": "0.48 -0.58 -0.17", "P#5": "0.45 0.24 0.27", "P#6": "0.45 0.20 0.06", "P#7": "0.51 -0.23 0.34", "P#8": "0.68 -0.39 0.11", "In#9": "-0.16 -0.09 0.07", "In#10": "-0.03 0.11 -0.03", "In#11": "-0.15 -0.01 -0.10", "In#12": "0.08 0.00 -0.08", "P#13": "-0.09 0.01 0.01"}, "changes_of_bonds_with_those_moves": {"P#2–P#7": 0.12}}, {"r²SCAN_wavenumber_cm⁻¹": 184, "degeneracy": 1, "lies": "in the gap between the host's phonon bands, from 179 to 295 cm⁻¹", "shares_of_its_kinetic_energy": {"P#2": 0.25, "P#7": 0.14, "P#6": 0.09, "In#12": 0.07}, "moves_for_a_longest_of_1": {"P#1": "-0.18 0.08 0.04", "P#2": "0.23 -0.84 0.50", "P#3": "-0.14 0.13 0.10", "P#4": "-0.05 0.10 0.03", "P#5": "0.02 -0.17 0.15", "P#6": "-0.25 -0.48 0.28", "P#7": "0.36 -0.54 0.41", "P#8": "-0.10 0.04 -0.04", "In#9": "0.09 0.04 0.01", "In#10": "0.08 -0.05 -0.06", "In#12": "0.03 0.22 -0.17", "P#13": "-0.05 -0.07 0.02"}, "changes_of_bonds_with_those_moves": {"P#2–P#7": 0.14}, "direction_of_P#2's_move": "19° from a ⟨110⟩ direction"}], "light_atoms_in_r²SCAN": [{"atom": "P#1", "neighbours_Å": {"P#3": 2.194, "P#4": 2.22, "P#8": 2.292}, "principal_axes": [{"axis": "-0.26 0.77 0.59", "force_constant_eV/Å²": 13.8, "own_wavenumber_cm⁻¹": 348, "quartiles_cm⁻¹": [170, 440, 440]}, {"axis": "-0.63 0.32 -0.71", "force_constant_eV/Å²": 10.3, "own_wavenumber_cm⁻¹": 301, "quartiles_cm⁻¹": [180, 280, 400]}, {"axis": "0.73 0.55 -0.40", "force_constant_eV/Å²": 6.09, "own_wavenumber_cm⁻¹": 231, "quartiles_cm⁻¹": [210, 210, 230]}]}, {"atom": "P#2", "neighbours_Å": {"P#5": 2.27, "P#6": 2.283, "P#7": 2.289}, "principal_axes": [{"axis": "0.76 0.36 0.54", "force_constant_eV/Å²": 9.91, "own_wavenumber_cm⁻¹": 295, "quartiles_cm⁻¹": [180, 300, 380]}, {"axis": "-0.14 -0.72 0.68", "force_constant_eV/Å²": 9.29, "own_wavenumber_cm⁻¹": 286, "quartiles_cm⁻¹": [180, 300, 370]}, {"axis": "-0.63 0.60 0.50", "force_constant_eV/Å²": 6.81, "own_wavenumber_cm⁻¹": 244, "quartiles_cm⁻¹": [180, 200, 320]}]}], "bonds_by_method_with_64_sites_and_one_k_point_Å": {"mean from P#1 to P#3 and P#4": {"r²SCAN": 2.21, "HSE06": 2.21, "PBEsol": 2.231, "RPBE": 2.229}, "mean from P#2 to P#5, P#6 and P#7": {"r²SCAN": 2.285, "HSE06": 2.278, "PBEsol": 2.299, "RPBE": 2.29}}, "host_crystal": {"primitive_cell_Å": ["2.9534 -2.9534 0.0000", "-2.9534 0.0000 -2.9533", "2.9534 2.9534 0.0000"], "supercell_matrices": {"64 sites": [[-2, -4, -2], [-2, 0, 2], [-2, 0, -2]]}}, "run_times": ["r²SCAN relaxation, force constants and local modes, in VASP, in the small cell, on a 2×2×2 k-mesh (64 atoms): 15,215 s on 32 vCPUs (AMD EPYC).", "r²SCAN relaxation and displacements, in VASP, in the small cell (64 atoms): 1,368 s on 16 vCPUs (AMD EPYC).", "HSE06 relaxation and displacements, in VASP, in the small cell (64 atoms): 3,565 s on 32 vCPUs (AMD EPYC).", "PBEsol relaxation and displacements, in VASP, in the small cell (64 atoms): 515 s on 16 vCPUs (Intel Xeon).", "RPBE relaxation and displacements, in VASP, in the small cell (64 atoms): 695 s on 16 vCPUs (AMD EPYC).", "r²SCAN single point at another spin, in VASP, in the small cell (64 atoms): 246 s on 16 vCPUs (Intel Xeon)."]}